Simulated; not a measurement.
{"film": "amorphous In–Sn–Zn oxide (In:Sn:Zn = 4:1:1)", "defect": "an oxygen vacancy", "series": "Oxygen vacancies in amorphous In–Sn–Zn oxide (In:Sn:Zn = 4:1:1), from site to site", "method": "Plane-wave PAW DFT in our DFT code, at the one k-point (¼, ¼, ¼) and at the film's own fixed lattice. r²SCAN found the structures, with the middle of a smooth cutoff at 330 eV in the searches and then at 540 eV. HSE06, DD-PBE0 and HISS are single points at those structures, at 510 eV. DD-PBE0 has 1/ε∞ = 0.248 of exact exchange, by the film's calculated ε∞, and HISS is a double range-separated hybrid. An even number of electrons was relaxed without spin, and then tested for a lower magnetic state in r²SCAN, but in the hybrids only at saddles with a narrow gap. \"HSE06, relaxed\" is no single point, but has each structure converged again in HSE06. At each charge DFT relaxed starting structures about the site, and for a full shell that stayed there a learned potential proposed more. The lowest form at the site was taken, which needn't be the lowest in the cell. Where hops were searched, it then settled, step by step, into any lower minimum that it reaches with its electrons kept, either over less than 0.2 eV or, if that minimum is no hop away, by a way no higher than its lowest hop. Values are for the settled form unless they say otherwise. A vacancy lies at that O site of the perfect film which is left over when all O are matched to those by the least movement, so it can move while trapped electrons stay on some of the same metals. An ionised one often settles at another site, and its main level then includes that move. Annealing, which wasn't done, would let an ionised one find lower sites and the glass close up further about it, and so raise its levels. Where no other start held two electrons, some moved metals or an O by 1 to 3 Å to make room for them, and how fast such a form arises is unknown. A hop moves an O or H by over 1.5 Å to another site, or changes what an H is bonded to. It keeps any trapped electrons at every minimum and saddle on its way, and in r²SCAN has a barrier back of at least 0.15 eV. Its barrier is r²SCAN's highest saddle over the start, with no zero-point energy or correction for images. Where it has several, those within 0.1 eV of that one were tested too, and some lower ones, as where its prefactor is large. Its rate adds the waiting time over any of them that lengthens the wait by a quarter or more in some method. An untested one may still be the slowest. A rate is along that one way, and counts no time in any minimum but the start. A hop's end may fall further. A single hop may be undone, so these aren't the activation energies of diffusion. Climbing-image nudged elastic bands (NEBs) ran towards the likeliest neighbouring minima. A saddle was sought at each hump, and any that converged was relaxed down both sides, until saddles, or NEBs with no hump, joined the two ends, or a few rounds had run. The lowest hops found are given, with each sort of end in turn. Rates are from harmonic transition-state theory with quantum modes and no thermal expansion, times Skodje and Truhlar's tunnelling factor for a parabolic barrier. A prefactor is one saddle's rate divided by exp(−barrier/kT), so it includes the zero-point energy, which the barrier leaves out. Every method's rate has r²SCAN's prefactor, in which any other mode within 15 cm⁻¹ of zero counts as 15. The modes are the whole cell's, at the lower cutoff. Structures and charges are r²SCAN's. A metal counts as bonded to O and to H within 2.65 and 2.45 Å for In, 2.6 and 2.35 Å for Sn and 2.5 and 2.25 Å for Zn. A bond to O is broken or made if it passes that by 0.15 Å on both sides. Coordinates are in Å from the O, the vacant site, the H or the middle of two H.", "film's_making": "The film is modelled by 6 cubic and periodic cells of 150 atoms, with no surface and no hydrogen of their own. They're fully oxidised (In at +3, Sn at +4, Zn at +2), so no cation dopes them, and they have no carriers. A learned potential cooled each from a melt, at 30 K/ps from 1,900 to 700 K, at no pressure. Its cations began mixed at random, and cells so small can't show whether they would separate. r²SCAN relaxed the cells to zero pressure, though a cube keeps a shear stress, mostly of 1 to 2 GPa, and aged them: it put a vacancy (neutral, and +2) or a proton at each O, or a hydride beside each metal atom, relaxed, undid that and relaxed again, and kept forms that were over 0.04 eV lower with no O–O or metal–metal bond. A wider search can still find lower ones. A sputtered or ALD film isn't made so, and its structure may differ.", "known_errors": "A random sample of defects was repeated, across some tens of amorphous oxides of In or Sn with various other cations. At the same structures, 55 r²SCAN barriers differed in VASP by 0.04 eV (root mean square; 5% of their mean). Against the RPA at the same structures, 227 barriers differed by 14% of their mean in r²SCAN, 8% in HSE06, 7% in DD-PBE0 and 18% in HISS (root mean squares). On average r²SCAN's were 7% lower, and HISS's 7% higher. The following tests are of the same methods in amorphous In–Ga–Zn oxides, and not in this film. At 34 sites r²SCAN's search was repeated with twice the effort and another seed. Of their 50 lowest barriers, 37 stayed within 0.05 eV. The rest moved by a median of 24%, and three several-fold, mostly as the defect began in another form. At the full cutoff and with opposite finite differences, 12 hops' r²SCAN prefactors moved by 0.08 of a decade (root mean square; 20%), but the harmonic approximation itself wasn't tested. Converged again in cells eight times as large, in r²SCAN at the lower cutoff, 61 barriers moved by 0.10 eV (root mean square; 12% of their mean), and most where the defect rearranges the film widely. Nine more had saddles whose filled level lay over r²SCAN's conduction edge or within 0.3 eV of it, and at least four of those ionised. Even with their electrons kept at the defect, the nine fell by 25% on average (17% in HSE06 at those structures), and two by over 75%. ", "lab_check": "Nothing that this method gives for defects in this film has been checked against measurements. Against six measured amorphous oxides with Sn or Mg, HSE06's gaps were on average 31% too narrow, and HISS's and DD-PBE0's 12 and 15% off (root mean squares). What follows is of the same method in oxides of In, Ga and Zn alone. We found no measured barrier or rate that is known to be this defect's, so these values are unchecked. Models of films' anneals and transistors' drift that were built on like calculations have missed their tests against measurements.", "cell": {"atoms": "In40 Sn10 Zn10 O90", "side_Å": 12.62, "film's_density_g/cm³": 6.72}, "site": "cell 5, site 105 (InSnZn), an O that was chosen at random, apart from its cell's others", "charges": [{"charge": "+2", "start": {"vacant_O_site_in_the_perfect_film,_which_isn't_the_chosen_one": {"its_metals_(and_how_many_O_each_has)": "Zn at 1.98 Å (5 O), In at 2.20 Å (5 O), In at 2.21 Å (6 O), In at 2.23 Å (6 O)", "Bader_charge_e": -1.29, "electron's_potential_energy_over_the_mean_at_O_eV": 0.1}}, "search": "13 relaxations at neighbouring places, 22 NEBs and 16 saddles", "hops": [{"hop": "the vacancy moves", "saddles_on_the_way": 2, "film's_change": {"furthest_move": "O by 2.81 Å", "move_over_0.5_Å": "9 O and 2 In", "bonds_broken": "6 In–O, 2 Sn–O and 1 Zn–O", "bonds_made": "8 In–O, 2 Sn–O and 1 Zn–O"}, "saddle": {"its_unstable_mode_moves_most": "O", "moving_O's_metals": "Zn at 1.95 Å (5 O), In at 2.16 Å (7 O), In at 2.16 Å (5 O)", "atoms_within_3.5_Å_of_the_moving_O_xyz": "O 0.00 0.00 0.00; Zn 0.62 1.82 -0.28; In -0.19 -0.36 -2.12; In -0.13 -1.98 0.85; Sn -1.04 1.04 2.17; O -0.51 -2.33 -1.21; O 0.78 1.87 1.78; O -0.65 -0.84 2.56; O -0.81 1.78 -1.97; O 2.15 -0.03 -2.11; O -2.20 1.97 0.86; O 2.00 -2.24 0.98; In 3.02 -1.01 -0.46; O -2.54 -0.66 -1.94; In -2.98 1.39 -1.02", "imaginary_wavenumber_cm⁻¹": 83}, "end": {"metals_about_the_emptied_site": "In2Sn"}, "end_over_the_start_eV": {"r²SCAN": 0.63, "HSE06": 0.75, "DD-PBE0": 0.74, "HISS": 0.87, "HSE06, relaxed": 0.73}, "barrier_eV": {"r²SCAN": 0.91, "HSE06": 1.06, "DD-PBE0": 1.05, "HISS": 1.23, "HSE06, relaxed": 1.05}, "barrier's_range_across_methods": {"eV": 0.32, "percent_of_their_mean": 30}, "zero-point_change_eV": -0.03, "rates": {"100 °C": {"prefactor_THz": 1.4, "log10_of_the_rate_per_second": {"r²SCAN": -0.1, "HSE06": -2.1, "DD-PBE0": -2.1, "HISS": -4.4, "HSE06, relaxed": -2.0}, "range_in_decades": 4.3}, "250 °C": {"prefactor_THz": 1.2, "log10_of_the_rate_per_second": {"r²SCAN": 3.4, "HSE06": 1.9, "DD-PBE0": 1.9, "HISS": 0.3, "HSE06, relaxed": 2.0}, "range_in_decades": 3.1}, "400 °C": {"prefactor_THz": 1.1, "log10_of_the_rate_per_second": {"r²SCAN": 5.3, "HSE06": 4.1, "DD-PBE0": 4.2, "HISS": 2.9, "HSE06, relaxed": 4.2}, "range_in_decades": 2.4}}}, {"hop": "the vacancy moves", "saddles_on_the_way": 3, "film's_change": {"furthest_move": "O by 2.76 Å", "move_over_0.5_Å": "10 O, 1 Zn and 1 In", "bonds_broken": "6 In–O, 1 Sn–O and 4 Zn–O", "bonds_made": "6 In–O, 3 Sn–O and 3 Zn–O"}, "saddle": {"its_unstable_mode_moves_most": "O", "moving_O's_metals": "In at 2.08 Å (5 O), Sn at 2.21 Å (6 O), In at 2.22 Å (5 O)", "atoms_within_3.5_Å_of_the_moving_O_xyz": "O 0.00 0.00 0.00; In 1.54 -0.43 -1.33; Sn 0.91 1.74 1.01; In -1.57 -1.55 0.31; O 2.26 1.36 -0.48; O -1.05 2.22 1.13; Zn 1.10 -1.23 2.18; O -0.02 -2.49 1.39; Zn -1.69 2.22 -0.77; O 0.81 0.61 2.75; O -1.93 -1.53 -1.80; O -2.18 -0.43 2.08; O 0.62 0.41 -3.02; In -1.54 0.09 -3.03", "imaginary_wavenumber_cm⁻¹": 93}, "end": {"metals_about_the_emptied_site": "InZn3"}, "end_over_the_start_eV": {"r²SCAN": 0.35, "HSE06": 0.39, "DD-PBE0": 0.39, "HISS": 0.47, "HSE06, relaxed": 0.39}, "barrier_eV": {"r²SCAN": 1.16, "HSE06": 1.13, "DD-PBE0": 1.13, "HISS": 1.17, "HSE06, relaxed": 1.12}, "barrier's_range_across_methods": {"eV": 0.04, "percent_of_their_mean": 4}, "zero-point_change_eV": 0.04, "rates": {"100 °C": {"prefactor_THz": 0.19, "log10_of_the_rate_per_second": {"r²SCAN": -4.3, "HSE06": -3.9, "DD-PBE0": -4.0, "HISS": -4.5, "HSE06, relaxed": -3.9}, "range_in_decades": 0.6}, "250 °C": {"prefactor_THz": 0.21, "log10_of_the_rate_per_second": {"r²SCAN": 0.2, "HSE06": 0.5, "DD-PBE0": 0.4, "HISS": 0.1, "HSE06, relaxed": 0.5}, "range_in_decades": 0.4}, "400 °C": {"prefactor_THz": 0.22, "log10_of_the_rate_per_second": {"r²SCAN": 2.7, "HSE06": 2.9, "DD-PBE0": 2.9, "HISS": 2.6, "HSE06, relaxed": 2.9}, "range_in_decades": 0.3}}}, {"hop": "the vacancy moves", "saddles_on_the_way": 1, "film's_change": {"furthest_move": "O by 2.74 Å", "move_over_0.5_Å": "8 O, 3 Zn and 1 In", "bonds_broken": "6 In–O, 2 Sn–O and 5 Zn–O", "bonds_made": "5 In–O, 2 Sn–O and 4 Zn–O"}, "saddle": {"its_unstable_mode_moves_most": "O", "moving_O's_metals": "Sn at 1.98 Å (5 O), Zn at 2.12 Å (5 O), In at 2.23 Å (5 O)", "atoms_within_3.5_Å_of_the_moving_O_xyz": "O 0.00 0.00 0.00; Sn 1.36 0.19 -1.43; Zn -0.69 -1.65 1.13; In -0.55 1.61 1.44; O -1.91 0.09 1.50; Sn -2.56 -0.16 -0.48; O 0.07 -1.01 -2.54; O -1.93 -2.07 -0.35; O 2.99 0.37 -0.25; O 1.09 1.04 2.64; O 1.59 2.21 -1.68; O -0.17 3.23 0.31; Zn -1.15 0.31 -3.19; In 2.91 0.54 1.81", "imaginary_wavenumber_cm⁻¹": 74}, "end": {"metals_about_the_emptied_site": "In3Sn"}, "end_over_the_start_eV": {"r²SCAN": 0.13, "HSE06": -0.02, "DD-PBE0": -0.02, "HISS": -0.2, "HSE06, relaxed": -0.01}, "barrier_eV": {"r²SCAN": 1.17, "HSE06": 1.23, "DD-PBE0": 1.23, "HISS": 1.33, "HSE06, relaxed": 1.23}, "barrier's_range_across_methods": {"eV": 0.16, "percent_of_their_mean": 13}, "zero-point_change_eV": 0.01, "rates": {"100 °C": {"prefactor_THz": 0.58, "log10_of_the_rate_per_second": {"r²SCAN": -4.0, "HSE06": -4.9, "DD-PBE0": -4.9, "HISS": -6.2, "HSE06, relaxed": -4.9}, "range_in_decades": 2.2}, "250 °C": {"prefactor_THz": 0.61, "log10_of_the_rate_per_second": {"r²SCAN": 0.5, "HSE06": -0.1, "DD-PBE0": -0.1, "HISS": -1.0, "HSE06, relaxed": -0.1}, "range_in_decades": 1.6}, "400 °C": {"prefactor_THz": 0.63, "log10_of_the_rate_per_second": {"r²SCAN": 3.1, "HSE06": 2.6, "DD-PBE0": 2.6, "HISS": 1.8, "HSE06, relaxed": 2.6}, "range_in_decades": 1.2}}}]}, {"charge": "0", "start": {"vacant_O_site_in_the_perfect_film": {"its_metals_(and_how_many_O_each_has)": "Sn at 2.00 Å (6 O), In at 2.02 Å (5 O), Zn at 2.08 Å (5 O)", "Bader_charge_e": -1.31, "electron's_potential_energy_over_the_mean_at_O_eV": -0.22}, "trapped_electrons": {"of_the_highest_filled_level": "In with 4 O has 29% (and gains 0.79 e), Sn with 5 O has 9% (and gains 0.38 e)", "closest_of_those_metals": "In–Sn at 3.39 Å, against 3.86 in the perfect film"}}, "search": "15 relaxations at neighbouring places, 13 NEBs and 17 saddles", "ionising": "It can give electrons to the conduction band. In r²SCAN the lowest such way found has its top 0.31 eV over the start. That is only an upper bound, and has no rate, since the band lies well over its true edge at this k-point. That way is lower than any hop that was found at this charge, so in r²SCAN it would probably ionise first.", "hops": [{"hop": "the vacancy moves", "saddles_on_the_way": 3, "film's_change": {"furthest_move": "O by 3.70 Å", "move_over_0.5_Å": "4 O, 2 Zn and 2 In", "bonds_broken": "5 In–O and 2 Zn–O", "bonds_made": "5 In–O, 1 Sn–O and 2 Zn–O"}, "saddle": {"its_unstable_mode_moves_most": "O", "moving_O's_metals": "In at 2.09 Å (5 O), In at 2.13 Å (4 O)", "atoms_within_3.5_Å_of_the_moving_O_xyz": "O 0.00 0.00 0.00; In -1.42 0.35 1.49; In -0.27 1.26 -1.70; Sn 1.72 1.66 1.06; O 0.12 1.54 2.40; O 2.48 -0.19 1.40; O 0.35 -0.26 -3.11; O -2.03 2.29 0.92; In 2.96 -1.29 -0.37; In -0.35 -3.30 0.29; O -2.39 1.44 -1.89", "imaginary_wavenumber_cm⁻¹": 162}, "end": {"trapped_electrons": {"of_the_highest_filled_level": "In with 4 O has 23% (and gains 0.66 e), In with 4 O has 15% (and gains 0.45 e)", "closest_of_those_metals": "In–In at 3.09 Å, against 3.78 in the perfect film"}, "metals_about_the_emptied_site": "In2Zn"}, "end_over_the_start_eV": {"r²SCAN": -0.17, "HSE06": -0.2, "DD-PBE0": -0.21, "HISS": -0.3, "HSE06, relaxed": -0.19}, "barrier_eV": {"r²SCAN": 1.49, "HSE06": 1.66, "DD-PBE0": 1.7, "HISS": 2.06}, "barrier's_range_across_methods": {"eV": 0.57, "percent_of_their_mean": 33}, "zero-point_change_eV": -0.06, "rates": {"100 °C": {"prefactor_THz": 700.0, "log10_of_the_rate_per_second": {"DD-PBE0": -8.1, "HISS": -12.9}, "range_in_decades": 4.8}, "250 °C": {"prefactor_THz": 620.0, "log10_of_the_rate_per_second": {"DD-PBE0": -1.6, "HISS": -5.0}, "range_in_decades": 3.4}, "400 °C": {"prefactor_THz": 590.0, "log10_of_the_rate_per_second": {"DD-PBE0": 2.0, "HISS": -0.6}, "range_in_decades": 2.7}}, "notes": ["At the saddle, in r²SCAN and HSE06, the highest filled level lies over the conduction edge or within 0.3 eV of it, so in a larger cell the band may take its electrons.", "At the saddle, a run in relaxed HSE06 failed."]}], "notes": ["The search went on past any minimum in which its electrons stayed on the same two metals, or in the same lone pair of a Sn, Sb or Ge, and counted that as its own site."]}], "note_on_the_runs": "A run of rough relaxations has up to four, with the time of all and the steps of the longest.", "run_times": ["rough r²SCAN relaxations of a search, in our DFT code, 8 runs (149 atoms): 104 to 1,100 s each on 4 vCPUs (AMD EPYC, Intel Xeon).", "rough r²SCAN bands, with their saddles and descents, in our DFT code, 35 runs (149 atoms): 181 to 2,762 s each on 4 vCPUs (AMD EPYC, AMD EPYC 9755, Intel Xeon).", "r²SCAN saddle search and single point, in our DFT code, 5 runs (149 atoms): 213 to 541 s each on 8 vCPUs (AMD EPYC, Intel Xeon).", "single points in HSE06, DD-PBE0, HISS, with the search for lower states, in our DFT code, 6 runs (149 atoms): 36 to 100 s each on one H100.", "HSE06 saddle search and single point, in our DFT code, 3 runs (149 atoms): 27 to 29 s each on one H100.", "r²SCAN relaxation and single point, in our DFT code, 4 runs (149 atoms): 127 to 249 s each on 8 vCPUs (AMD EPYC, Intel Xeon).", "single points in HSE06, DD-PBE0, HISS, with the search for lower states, in our DFT code, 2 runs (149 atoms): 730 to 985 s each on 16 vCPUs (AMD EPYC, AMD EPYC 9755).", "HSE06 relaxation and single point, in our DFT code, 2 runs (149 atoms): 507 to 641 s each on 16 vCPUs (AMD EPYC, AMD EPYC 9755).", "the whole cell's rough r²SCAN force constants, by finite differences, in our DFT code, 6 runs (149 atoms): 129 to 156 s each on one H100.", "HSE06 relaxation and single point, in our DFT code, 2 runs (149 atoms): 21 s each on one H100."]}